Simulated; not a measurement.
{"property": "how strain changes a point defect's energies", "host": "4H-SiC", "formula": "SiC", "defect": "C on a site of Si paired with an interstitial O", "symbol": "C_Si–O_i", "method": "Plane-wave PAW DFT, in a supercell of 160 sites with one k-point away from Γ, Gaussian smearing of 0.01 eV and no symmetry, at 0 K and without vibrations, dispersion or spin–orbit coupling. Each charge starts from its own lowest site, structure and spin, which a search of many sites, rebonded shapes and random moves had found in r²SCAN and HSE06, without strain and with an older build. HSE06 relaxed the atoms to 0.005 eV/Å without strain, and to 0.01 at each strain of the series. DD-r²SCAN and r²SCAN each moved the atoms again, without strain. Each method has its own lattice and elastic constants, and its cutoff's middle is 510 eV in HSE06, 570 eV in DD-r²SCAN and 570 eV in r²SCAN. DD-r²SCAN is a dielectric-dependent global hybrid on r²SCAN, whose 15.1% of exact exchange is the inverse of r²SCAN's optical permittivity. G₀W₀ gives only the slope of the host's gap, on r²SCAN's orbitals and lattice and among 6×6×2 k-points. Each relaxed cell was searched for lower electronic states. A strained one starts from the unstrained structure and magnetic order, so another form may come lower under strain. Dipoles come from the stress less the perfect supercell's, averaged over the defect's own symmetry.", "known_error": "Against measurements, and as a share of their mean size, HSE06 missed the volumes of 12 dopants in Si, Ge, GaAs and diamond by 20% on average, the pressure shifts of 16 levels in Si, Ge, GaAs and InP by 19%, and the traceless dipoles of 6 defects in Si and diamond by 26%, with every clear sign right. Most of those levels' shifts are largely the band's own. No other host was checked, and so no oxide or nitride.", "definitions": "Strain and stress are positive in tension. The conventional cell's a lies along x and its b in the plane of x and y, and tensors are listed as xx, yy, zz, yz, xz and xy. The elastic dipole is minus the formation energy's slope in the strain, with the atoms' chemical potentials fixed. The relaxation volume is that energy's slope in the pressure, where 1 Å³ is 6.24 meV/GPa. It's the crystal's change of volume at a fixed number of sites. An atom's listed neighbours are only its nearest, and may leave out bonds that are over about a tenth longer. Under biaxial strain the crystal is a film on the named plane with a free face, and under uniaxial stress a bar along the named direction with free sides, both by linear elasticity. Slopes are for the printed orientation under each equivalent plane or direction. The series takes at each sign the one that lowers the energy most, as if the defect could turn. The values hold only for the printed form and its copies under the host's symmetry. Any form on an unlike site or along an unlike bond (basal instead of along c, or the reverse) wasn't strained, though it can lie close in energy and have slopes of the other sign.", "notes": ["By the search it can also take the charge +1 and +3, at which it wasn't strained."], "host_crystal": {"space_group": "P6_3mc", "a_b_c_Å": {"HSE06": [3.073, 3.073, 10.056], "DD-r²SCAN": [3.069, 3.069, 10.048], "r²SCAN": [3.078, 3.078, 10.077]}, "volume_per_atom_Å3": {"HSE06": 10.28, "DD-r²SCAN": 10.25, "r²SCAN": 10.33}, "bulk_modulus_GPa": {"HSE06": 232, "DD-r²SCAN": 235, "r²SCAN": 227}, "elastic_constants_in_HSE06_GPa": {"C11": 528, "C12": 115, "C13": 57, "C33": 577, "C44": 171, "C66": 207}, "band_gap_eV": {"HSE06": 3.15, "DD-r²SCAN": 3.51, "r²SCAN": 2.61}, "gap_under_pressure_meV_per_GPa": {"HSE06": 2.3, "DD-r²SCAN": 3.0, "r²SCAN": 2.3, "G₀W₀": 4.4}}, "states": [{"charge": 0, "net_spin_μB": 0, "structure_in_HSE06": {"point_group_within_0.1_Å": "1", "in_words": "One O lies between the sites, with 1 C at 1.40 Å and 1 Si at 1.60 Å. One C has 4 C at 1.55 to 1.68 Å, and lies 0.15 Å from a site of Si, which in the perfect crystal has 4 neighbours at a mean 1.88 Å. One C has 1 O at 1.40 Å, 1 C at 1.55 Å and 2 Si at 1.92 to 1.93 Å, and lies 0.58 Å from a site of C, which in the perfect crystal has 4 neighbours at a mean 1.88 Å. The host's other largest moves are Si by 0.40 Å.", "nearest_atoms_Å": ["C -1.07 -0.41 0.59", "C 0.26 0.36 0.33", "O 0.81 0.06 -0.92", "Si 0.56 0.45 -2.46", "C -1.05 -0.42 2.22", "C -1.02 -1.95 -0.07", "C -2.38 0.38 -0.08", "Si 0.45 2.25 0.56", "Si 2.00 -0.43 0.56"]}, "Bader_charges_and_volumes_in_HSE06": "O -1.52 e and 10.0 Å³; C +0.09 e and 6.8 Å³; C -0.79 e and 9.9 Å³; the perfect host's C -2.86 e and 16.3 Å³; the perfect host's Si +2.86 e and 4.3 Å³", "elastic_dipole_eV": {"HSE06": [-7.6, -11.8, 14.9, -0.3, -2.1, -2.0], "DD-r²SCAN": [-7.4, -11.6, 15.6, -0.1, -2.3, -2.2], "r²SCAN": [-6.9, -11.1, 15.6, -0.1, -2.2, -2.2]}, "relaxation_volume_Å3": {"HSE06": -1.0, "DD-r²SCAN": -0.7, "r²SCAN": -0.5}, "slopes_of_the_formation_energy": {"meV_per_%_of_biaxial_strain": {"(0 0 1)": {"HSE06": 223, "DD-r²SCAN": 219, "r²SCAN": 207}}, "meV_per_%_of_strain_under_uniaxial_stress": {"[1 0 0]": {"HSE06": 63, "DD-r²SCAN": 62, "r²SCAN": 58}, "[1 1 0]": {"HSE06": 122, "DD-r²SCAN": 123, "r²SCAN": 119}, "[0 1 0]": {"HSE06": 80, "DD-r²SCAN": 77, "r²SCAN": 72}}}}], "agreement_of_the_methods": "Each of the defect's volumes and slopes has 3 methods. Of the 5 that aren't close to zero, they agree on every sign, and their range is a median 8% of the largest size.", "series_in_HSE06": {"hydrostatic_pressure": {"volume_change_%": [-1.5, 0.0, 1.5], "pressure_GPa": [3.6, 0.0, -3.38], "band_gap_eV": [3.153, 3.146, 3.138], "charge_0": {"change_in_formation_energy_meV": [-22, 0, 20], "mean_distance_from_O_to_its_1_nearest_C_Å": [1.4, 1.401, 1.403], "mean_distance_from_C_to_its_4_nearest_C_Å": [1.624, 1.633, 1.642], "mean_distance_from_C_to_its_1_nearest_O_Å": [1.4, 1.401, 1.403]}}, "biaxial_strain_on_(0 0 1)": {"strain_%": [-2.0, -1.0, 0.0, 1.0, 2.0], "stress_GPa": [-13.7, -6.58, 0.0, 6.06, 11.62], "volume_change_per_unit_strain": 1.8, "band_gap_eV": [2.986, 3.073, 3.146, 3.145, 3.042], "charge_0": {"change_in_formation_energy_meV": [-486, -233, 0, 214, 410], "mean_distance_from_O_to_its_1_nearest_C_Å": [1.389, 1.396, 1.401, 1.407, 1.412], "mean_distance_from_C_to_its_4_nearest_C_Å": [1.613, 1.623, 1.633, 1.643, 1.654], "mean_distance_from_C_to_its_1_nearest_O_Å": [1.389, 1.396, 1.401, 1.407, 1.412]}}, "uniaxial_stress_along_[1 0 0]_unless_another_is_named": {"strain_%": [-1.0, 0.0, 1.0], "stress_GPa": [-5.12, 0.0, 4.87], "volume_change_per_unit_strain": 0.71, "band_gap_eV": [3.04, 3.146, 3.069], "charge_0": {"direction": ["[1 1 0]", null, "[1 0 0]"], "change_in_formation_energy_meV": [-125, 0, 60], "mean_distance_from_O_to_its_1_nearest_C_Å": [1.401, 1.401, 1.405], "mean_distance_from_C_to_its_4_nearest_C_Å": [1.629, 1.633, 1.636], "mean_distance_from_C_to_its_1_nearest_O_Å": [1.401, 1.401, 1.405]}}}, "run_times": ["HSE06 relaxation and search for lower states of the perfect supercell, in the DFT code (160 atoms): 21 s on one H100.", "HSE06 relaxation and search for lower states, in the DFT code (161 atoms): 22 s on one H100.", "HSE06 relaxations and searches for lower states under strain of the perfect supercell, in the DFT code, 4 runs (160 atoms): 33 to 60 s each on one H200.", "HSE06 relaxations and searches for lower states under strain, in the DFT code (161 atoms): 131 s on one H100.", "DD-r²SCAN relaxation and search for lower states of the perfect supercell, in the DFT code (160 atoms): 26 s on one H100.", "DD-r²SCAN relaxation and search for lower states, in the DFT code (161 atoms): 30 s on one H100.", "r²SCAN relaxation and search for lower states of the perfect supercell, in the DFT code (160 atoms): 89 s on 8 vCPUs (AMD EPYC).", "r²SCAN relaxation and search for lower states, in the DFT code (161 atoms): 196 s on 8 vCPUs (Intel Xeon)."]}